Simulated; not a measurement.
{"formula": "BaBi2F12", "space_group": "P-1", "property": "lattice thermal conductivity", "of": {"temperature_K": 300}, "method": {"name": "the phonons' Boltzmann equation with three-phonon, four-phonon and isotope scattering, and wave-like tunnelling between branches, on forces from r²SCAN+rVV10", "program": "The DFT code, phono3py 4.13 and FourPhonon 1.3, with our own scripts for the force constants", "known_error": "Our test against measurement left out runs that failed such a check."}, "notes": ["The crystal is taken as perfectly ordered, and any mixing of its elements on one kind of site, as in a solid solution, would usually lower the conductivity, and greatly if their masses differ widely.", "Wavevectors q are in the reciprocal axes of the conventional cell.", "The vibrations are calculated without spin–orbit coupling, which can shift them with such heavy atoms.", "The remaining notes are on the crystal's structure and ground state.", "The gap of a halide in r²SCAN+rVV10 is typically 25 to 35% too narrow, by our tests."], "caution": "Some of these results are doubtful; see the notes after them.", "values": {"conductivity_W_per_m_K": null}, "structure": {"cell": {"a": 4.957, "b": 4.97, "c": 9.002, "alpha": 102.12, "beta": 91.42, "gamma": 97.22}, "sites": [["Ba", "1a", 0, 0, 0], ["Bi", "2i", 0.4047, 0.3083, 0.7122], ["F", "2i", 0.1116, 0.4605, 0.8519], ["F", "2i", 0.1667, 0.9466, 0.7056], ["F", "2i", 0.2351, 0.406, 0.5352], ["F", "2i", 0.2933, 0.8642, 0.3908], ["F", "2i", 0.3693, 0.3193, 0.2177], ["F", "2i", 0.4555, 0.7808, 0.0888]], "relaxed_in": "r²SCAN+rVV10", "starting_structure": "a guess, made by putting other elements into another crystal's structure, and relaxing or resizing it with learned potentials"}, "ground_state": {"method": "r²SCAN+rVV10", "program": "dft", "energy_above_hull_meV_per_atom": 0, "magnetic_order": "none"}, "notes_on_the_results": {"notes": ["The conductivity isn't settled, since much of the heat would pass by tunnelling between modes, which this method overestimates in a crystal of weakly bound layers, chains or molecules.", "The solution itself came to 0.96 W/(m K), as a mean over directions. That and the figures below may be far off, and count as no values. The force constants were fitted to the forces in 142 randomly displaced supercells, with Born charges found by perturbation theory with r²SCAN.", "By direction, the solution came to 1.03 W/(m K) along a, 1.06 along b and 0.81 along c, and its principal values are 0.78, 1.00 and 1.09. The lowest lies 11° from the normal to a and b. The lowest isn't settled, since much of it is tunnelling between modes, which this method overestimates across weakly bound layers or chains.", "The heat capacity is 2.46 MJ/(m³ K). In displacements as large as classical thermal motion's, the cubic forces are 19% of the harmonic ones. The strongest bonds set that figure, which says little of a loosely held atom. Over all the modes, most of which carry little heat, the phonons' widths are on average 4.6% of their frequencies. Four-phonon collisions make 15% of the scattering of those that carry the heat.", "Half of the heat is carried by phonons below 38 cm⁻¹, and nine tenths below 215, in a spectrum that reaches 615 and whose widest gap runs from 293 to 450. Half is carried by free paths of over 5.5 nm, in modes that hold 1.5% of the heat capacity. Half is carried by phonons that are faster than 1.5 km/s, and half by those that live longer than 3.7 ps. These medians follow whichever modes still carry the heat, so more scattering can raise them.", "By frequency, in steps of 50 cm⁻¹ from zero, the shares of the heat are 65, 16, 4, 3, 4, 2, 0, 0, 0 and 2%, with 4% above 500. By branch, counted from the lowest at each wavevector, the first 6 carry 25, 22, 20, 5, 3 and 2%, and the other 39 together 22%.", "These are the 8 modes with the largest shares of the heat on this mesh of 605 wavevectors, each with its number of equivalent wavevectors, its frequency, speed and lifetime, and their joint share: branch 3 at q = (1/11, 0, 0), ×2, 18 cm⁻¹, 2.9 km/s, 17 ps, 2.1%; branch 3 at q = (0, 1/11, 0), ×2, 19 cm⁻¹, 2.9 km/s, 15 ps, 1.9%; branch 1 at q = (1/11, 0, 0), ×2, 10 cm⁻¹, 1.7 km/s, 32 ps, 1.4%; branch 1 at q = (0, 0, 1/5), ×2, 11 cm⁻¹, 1.8 km/s, 25 ps, 1.4%; branch 2 at q = (0, 1/11, 0), ×2, 12 cm⁻¹, 1.8 km/s, 27 ps, 1.3%; branch 2 at q = (1/11, 0, 0), ×2, 11 cm⁻¹, 1.8 km/s, 26 ps, 1.2%; branch 1 at q = (0, 1/11, 0), ×2, 11 cm⁻¹, 1.8 km/s, 24 ps, 1.2%; branch 3 at q = (1/11, −1/11, 0), ×2, 26 cm⁻¹, 3.1 km/s, 8.4 ps, 1.1%. The modes nearest Γ also stand for the longer waves that the mesh misses, so their shares, and those of the lowest frequencies, depend on the mesh. The four-phonon rates are sampled at random, so the lifetime and share of a mode that is scattered mostly that way can be far off.", "It would be 23% higher without four-phonon scattering, the same with one isotope of each element, and 1% higher by relaxation times. Tunnelling between modes gives 25% of it, or 0.24 W/(m K), which is left out of the shares of the heat above. Our own correction for the longest sound waves, which phono3py's mesh samples poorly, gives 8% of the conductivity. In grains of 100 nm, whose walls scatter every phonon, it is 0.88 W/(m K), or 92% as much. That includes 0.24 W/(m K) of tunnelling, which was calculated again with the walls' scattering added to the modes' widths. Of the heat in those grains, tunnelling aside, half is carried below 41 cm⁻¹ and nine tenths below 228, and the lowest three branches carry 64%. Tunnelling isn't calculated again for the mean values without four-phonon scattering and with one isotope of each element, but is held at 0.24 W/(m K).", "By the fitted force constants, the lowest optical mode at Γ is 54 cm⁻¹, with 66% of its kinetic energy on Bi and 34% on F; and the lowest mode of the waves that double the cell, at q = (0, 0, 1/2), is 24 cm⁻¹, moving the atoms mostly along a, with 50% of its kinetic energy on Bi, 28% on F and 23% on Ba. Under 40 cm⁻¹ the fit can be off by tens of cm⁻¹, and can hide a weak instability. A mode can be low because its atoms are heavy, so these shares needn't show which atom is held most loosely.", "At 300 K its phonons are strongly damped. Heat then also shifts their frequencies, which is left out, and can change the value by a third or more.", "A separate calculation of its harmonic spectrum, by frozen waves, found no imaginary mode at its own wavevectors.", "The remaining notes are on the crystal's structure and ground state.", "Learned potentials relaxed some other structures of this formula and put them higher, and DFT didn't calculate them, so one may still be lower."]}, "run_times": {"this_property": ["Drawing of randomly displaced supercells: 3 s on 4 vCPUs (AMD EPYC).", "r²SCAN+rVV10 single point, 138 runs: from 6 s (60 atoms, 4 k-points) to 21 s (75 atoms, 2×2×2 k-mesh) on 16 vCPUs (AMD EPYC), summing to 24 min.", "r²SCAN+rVV10 single point, 8 runs (45 atoms, 6 k-points): 19 to 23 s each on 4 vCPUs (AMD EPYC), summing to 2.7 min.", "r²SCAN DFPT permittivity and Born charges with their ground state (15 atoms, 48 k-points, further k-points of its own for the field's response): 15 s on 16 vCPUs (AMD EPYC).", "phono3py and FourPhonon, phonon Boltzmann transport with three-phonon scattering and randomly sampled four-phonon processes, after a fit of force constants to given forces (15 atoms, 605 three-phonon q-points): 18 min on 16 vCPUs (AMD EPYC).", "Together these used 11 vCPU-hours."]}}